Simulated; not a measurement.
{"film": "amorphous In–Si oxide (In:Si = 14:1)", "defect": "one H in an oxygen vacancy", "series": "Single H atoms in oxygen vacancies in amorphous In–Si oxide (In:Si = 14:1), from site to site", "method": "Plane-wave PAW DFT in our DFT code, at the one k-point (¼, ¼, ¼) and at the film's own fixed lattice. r²SCAN found the structures, with the middle of a smooth cutoff at 330 eV in the searches and then at 540 eV. HSE06, DD-PBE0 and HISS are single points at those structures, at 510 eV. DD-PBE0 has 1/ε∞ = 0.252 of exact exchange, by the film's calculated ε∞, and HISS is a double range-separated hybrid. An even number of electrons was relaxed without spin, and then tested for a lower magnetic state in r²SCAN, but in the hybrids only at saddles with a narrow gap. \"HSE06, relaxed\" is no single point, but has each structure converged again in HSE06. At each charge DFT relaxed starting structures about the site, and for a full shell that stayed there a learned potential proposed more. The lowest form at the site was taken, which needn't be the lowest in the cell. Where hops were searched, it then settled, step by step, into any lower minimum that it reaches with its electrons kept, either over less than 0.2 eV or, if that minimum is no hop away, by a way no higher than its lowest hop. Values are for the settled form unless they say otherwise. Only forms with the H on metal were searched, and a hydroxyl beside trapped electrons may lie lower, as one did by 1.1 eV in r²SCAN in a cell of amorphous SnO₂. Further electrons count as the defect's if a metal within 4.2 Å of the H has a good share of them, so their trap may be a new bond beside it. Some starts at −1 moved metals, an O or the H by 1 to 3 Å to make room for one, and how fast such a form arises is unknown. The learned potential followed up only the first round of those starts, and only where that gave a new or lower form. A hop moves an O or H by over 1.5 Å to another site, or changes what an H is bonded to. It keeps any trapped electrons at every minimum and saddle on its way, and in r²SCAN has a barrier back of at least 0.15 eV. Its barrier is r²SCAN's highest saddle over the start, with no zero-point energy or correction for images. Where it has several, those within 0.1 eV of that one were tested too, and some lower ones, as where its prefactor is large. Its rate adds the waiting time over any of them that lengthens the wait by a quarter or more in some method. An untested one may still be the slowest. A rate is along that one way, and counts no time in any minimum but the start. A hop's end may fall further. A single hop may be undone, so these aren't the activation energies of diffusion. Climbing-image nudged elastic bands (NEBs) ran towards the likeliest neighbouring minima. A saddle was sought at each hump, and any that converged was relaxed down both sides, until saddles, or NEBs with no hump, joined the two ends, or a few rounds had run. The lowest hops found are given, with each sort of end in turn. Rates are from harmonic transition-state theory with quantum modes and no thermal expansion, times Skodje and Truhlar's tunnelling factor for a parabolic barrier. A prefactor is one saddle's rate divided by exp(−barrier/kT), so it includes the zero-point energy, which the barrier leaves out. Every method's rate has r²SCAN's prefactor, in which any other mode within 15 cm⁻¹ of zero counts as 15. The modes are the whole cell's, at the lower cutoff. Structures and charges are r²SCAN's. A metal counts as bonded to O and to H within 2.65 and 2.45 Å for In and 2.15 and 1.95 Å for Si. A bond to O is broken or made if it passes that by 0.15 Å on both sides. Coordinates are in Å from the O, the vacant site, the H or the middle of two H.", "film's_making": "The film is modelled by 6 cubic and periodic cells of 152 atoms, with no surface and no hydrogen of their own. They're fully oxidised (In at +3, Si at +4), so no cation dopes them, and they have no carriers. A learned potential cooled each from a melt, at 30 K/ps from 1,900 to 700 K, at no pressure. Its cations began mixed at random, and cells so small can't show whether they would separate. 1 more of this film's cells was dropped for beginning to crystallise. r²SCAN relaxed the cells to zero pressure, though a cube keeps a shear stress, mostly of 1 to 2 GPa, and aged them: it put a vacancy (neutral, and +2) or a proton at each O, or a hydride beside each metal atom, relaxed, undid that and relaxed again, and kept forms that were over 0.04 eV lower with no O–O or metal–metal bond. A wider search can still find lower ones. A sputtered or ALD film isn't made so, and its structure may differ.", "known_errors": "A random sample of defects was repeated, across some tens of amorphous oxides of In or Sn with various other cations. At the same structures, 55 r²SCAN barriers differed in VASP by 0.04 eV (root mean square; 5% of their mean). Against the RPA at the same structures, 227 barriers differed by 14% of their mean in r²SCAN, 8% in HSE06, 7% in DD-PBE0 and 18% in HISS (root mean squares). On average r²SCAN's were 7% lower, and HISS's 7% higher. The following tests are of the same methods in amorphous In–Ga–Zn oxides, and not in this film. At 34 sites r²SCAN's search was repeated with twice the effort and another seed. Of their 50 lowest barriers, 37 stayed within 0.05 eV. The rest moved by a median of 24%, and three several-fold, mostly as the defect began in another form. At the full cutoff and with opposite finite differences, 12 hops' r²SCAN prefactors moved by 0.08 of a decade (root mean square; 20%), but the harmonic approximation itself wasn't tested. Converged again in cells eight times as large, in r²SCAN at the lower cutoff, 61 barriers moved by 0.10 eV (root mean square; 12% of their mean), and most where the defect rearranges the film widely. Nine more had saddles whose filled level lay over r²SCAN's conduction edge or within 0.3 eV of it, and at least four of those ionised. Even with their electrons kept at the defect, the nine fell by 25% on average (17% in HSE06 at those structures), and two by over 75%.", "lab_check": "Nothing that this method gives for defects in this film has been checked against measurements. Against six measured amorphous oxides with Sn or Mg, HSE06's gaps were on average 31% too narrow, and HISS's and DD-PBE0's 12 and 15% off (root mean squares). What follows is of the same method in oxides of In, Ga and Zn alone. We found no measured barrier or rate that is known to be this defect's, so these values are unchecked. Models of films' anneals and transistors' drift that were built on like calculations have missed their tests against measurements.", "cell": {"atoms": "In56 Si4 O92", "side_Å": 12.58, "film's_density_g/cm³": 6.66}, "site": "cell 4, site 142 (In4), an O that was chosen at random, apart from its cell's others", "charges": [{"charge": "+1", "start": {"vacant_O_site_in_the_perfect_film": {"its_metals_(and_how_many_O_each_has)": "In at 2.19 Å (6 O), In at 2.20 Å (6 O), In at 2.27 Å (6 O), In at 2.37 Å (6 O)", "Bader_charge_e": -1.28, "electron's_potential_energy_over_the_mean_at_O_eV": 0.26}, "hydrogen_is": "H on metal", "hydrogen": [{"nearest_O_Å": 2.676, "its_metals": "In at 2.05 Å (5 O), In at 2.12 Å (5 O)", "Bader_charge_e": -0.49}]}, "search": "36 relaxations at neighbouring places, 3 NEBs and 3 saddles", "ionising": "It can give electrons to the conduction band, as it becomes a hydroxyl. In r²SCAN the lowest such way found has its top 1.50 eV over the start. That is only an upper bound, and has no rate, since the band lies well over its true edge at this k-point.", "hops": "None with a converged saddle and its electrons trapped all the way was found within about 3 eV, which doesn't show that there is none."}], "note_on_the_runs": "A run of rough relaxations has up to four, with the time of all and the steps of the longest.", "run_times": ["rough r²SCAN relaxations of a search, in our DFT code, 9 runs (152 atoms): 484 to 1,687 s each on 4 vCPUs (AMD EPYC, Intel Xeon).", "rough r²SCAN bands, with their saddles and descents, in our DFT code, 3 runs (152 atoms): 1,857 to 3,890 s each on 4 vCPUs (Intel Xeon).", "r²SCAN saddle search and single point, in our DFT code (152 atoms): 752 s on 8 vCPUs (Intel Xeon)."]}